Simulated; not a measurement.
{"formula": "Mn3CuAl4", "space_group": "P4/mmm", "property": "plasma frequency and Fermi velocity", "method": {"name": "r²SCAN", "program": "The DFT code and BoltzTraP2 26.3.1", "known_error": "In our tests on 28 metals, its plasma frequencies missed the measured ones by 13% in the median and were mostly too high, most of all in the magnets Fe and FeSn, at 1.7 and 2.6 times the measured."}, "notes": ["BoltzTraP2 interpolated the bands from 1728 irreducible k-points. The sums over the Fermi surface are at 300 K, without spin–orbit coupling. The plasma frequency is Drude's, unscreened. All electrons are taken to have one mean free path λ, which isn't calculated. Correlations that make electrons heavier are left out.", "These are the figures of the magnetic order that is given, and can change much with that order.", "The remaining notes are on the crystal's structure and ground state.", "r²SCAN can give a metal moments that are too large, or that the real one lacks, and can choose the wrong order.", "r²SCAN's large moments on Mn made several metals' volumes over 5% too large in our tests."], "structure": {"cell": {"a": 2.794, "c": 13.933}, "sites": [["Mn", "1a", 0, 0, 0], ["Mn", "2g", 0, 0, 0.2555], ["Cu", "1b", 0, 0, 0.5], ["Al", "2h", 0.5, 0.5, 0.1275], ["Al", "2h", 0.5, 0.5, 0.3813]], "relaxed_in": "r²SCAN", "starting_structure": "a guess, made by putting other elements into another crystal's structure, and relaxing or resizing it with learned potentials"}, "values": {"plasma_frequency_eV": 3.59, "rms_fermi_velocity_1e5_m_per_s": 4.36, "resistivity_times_mean_free_path_1e-16_ohm_m2": 19.3, "lowest_plasma_frequency_eV": 3.47, "highest_plasma_frequency_eV": 3.81, "resistivity_times_mean_free_path_along_best_axis_1e-16_ohm_m2": 19.2, "resistivity_times_mean_free_path_along_worst_axis_1e-16_ohm_m2": 19.6}, "ground_state": {"method": "r²SCAN", "program": "dft", "energy_above_hull_meV_per_atom": 1, "magnetic_order": "antiferromagnetic"}, "notes_on_the_results": {"notes": ["The plasma frequency is 3.47 eV in the ab plane and 3.81 along c, with a root mean square of 3.59. On their own k-mesh, these sums have 0.35 states per eV and atom at the Fermi level.", "The resistivity times λ is 19.2 × 10⁻¹⁶ Ω m² in the ab plane and 19.6 along c, with a harmonic mean of 19.3."]}, "run_times": {"this_property": ["r²SCAN single point with band energies, 13 runs (16 atoms, 400 k-points, spin-polarised): from 20 s (bands at 55 k-points) to 54 s (bands at 320 k-points) on 16 vCPUs (AMD EPYC), summing to 7.7 min.", "BoltzTraP2, band interpolation and Boltzmann transport, 5 runs (16 atoms, 20 bands): from 6 s (55 irreducible k-points) to 34 s (1,728 irreducible k-points) on 4 vCPUs, summing to 75 s.", "Together these used 2.1 vCPU-hours."]}}